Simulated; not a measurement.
{"reaction": "TaH3Br2 + SiH4 → TaH4Br + SiH3Br", "what": "Exchange of ligands in the gas: Br on Ta changes places with H on the Si of SiH4.", "about": "One reaction of two uncharged molecules in the gas. The first is a precursor for atomic layer or chemical vapour deposition, a fragment of one or the product of its earlier exchanges, and the other a co-reactant, etchant, by-product or radical that it may meet. Such reactions run where doses overlap, and are only analogues of those on a surface. The reaction was listed by rule, so the same pair may react faster in another way, and its molecules may never have been made. Each is taken as a monomer, though some, such as BH3 and many of Al's, dimerise. Formulas show which atoms are joined, and no multiple bonds.", "method": {"program": "PySCF 2.15.1, in Gaussian basis sets with density fitting. Elements beyond Kr have scalar-relativistic core potentials, and lighter ones no relativity.", "search": "The learned potential OrbMol-v2 searched each molecule's shapes, conformers and spins. It sought the path from random guesses with the bonds half made, and by drawing the free molecules together, and followed each saddle down on both sides. Isomers of one complex are taken to interconvert freely.", "structures": "The lowest few forms of each molecule and the lowest path's saddles were relaxed in ωB97X-D3(BJ), in def2-TZVP with def2-SVP on C and H. So were that path's intermediates, and the reactants' complex and the deepest one where the potential binds them by over 34 kJ/mol, in one whole spin. That functional also gave the harmonic vibrations (by finite differences), the dipoles, the Mayer bond orders and the Hirshfeld charges, whose free atoms are spherical, spin-restricted Hartree–Fock ones.", "energies": "Single points on those structures in def2-TZVPD, with no counterpoise correction. ωB97M-V is the main method, and each molecule has the spin that is lowest in it. Open shells are unrestricted, and so is a singlet saddle, pair's complex or molecule with a partly filled d shell, where ωB97X-D3(BJ) finds that lower. Those states were tested for stability only in that functional, from which the others start. The d⁰ molecules of Cr, Ru and Os were tested too, unless a doubt says otherwise, but are taken as open shells only where all four functionals prefer that by 8 kJ/mol or more, since exact exchange favours it. Other singlet molecules are restricted and untested. r²SCAN has no exact exchange, and usually puts barriers too low. Spin–orbit coupling is left out, but for the levels of free O, OH and halogen atoms, which are from separate first-order PBE0 runs in our DFT code.", "CCSD(T)": "On restricted Hartree–Fock orbitals with a frozen core, in def2-TZVPP, plus MP2's change on going to def2-QZVPP. It isn't extrapolated to a complete basis. Transition metals' outer s and p shells, and the d shells of Ga to Br and In to I, are correlated in these valence bases with no counterpoise correction, which overbinds their saddles and complexes (by up to 26 kJ/mol, or 39%, in a few tests in MP2).", "thermal_terms": "Ideal gases at 1 bar, of rigid rotors with unscaled harmonic vibrations, each in one conformer. The entropy of modes under about 100 cm⁻¹ is damped by Grimme's formula. All the methods share these terms.", "rates": "Transition-state theory from the free reactants over each saddle, with Eckart's tunnelling. That is in series with their meeting, as hard spheres 5 Å across, and with the products' parting, by detailed balance with such a meeting (or for a single product, with its falling apart at kT/h). They're forward rates, in the limit of high pressure, with any complex in a steady state. An error of 10 kJ/mol changes one eightfold at 300 °C. The shared entropies' error can be tenfold too, and isn't in the spread."}, "known_errors": ["Against measurements on small molecules, ωB97M-V missed three of our five marks. Its reaction enthalpies are off by 7 kJ/mol on average (8%) in 27 cases with no transition metal, which passed, and by 20 (24%) in 14 with one, which missed. Its 16 rates of abstraction are off threefold on average, which passed. Its 12 other rates are off twentyfold, and their changes between like cases by 106%, which missed. The worst are its only two of transition metals: Ti(NMe2)4 with NH3 is ten million times too slow, for no known reason, and Fe(CO)4 with H2, which changes spin, 20,000 times too fast. Its 20 activation energies are off by 7 kJ/mol (42%), which missed. In that order CCSD(T), which lacks that Ti case, is off by 6%, 16%, elevenfold, eightfold and 21%. Four more cases have no calculated rate. Nearly all the rates are of silanes and germanes, and none is of Mo, W, Ru, Rh or Ir, nor of an exchange between centres, a silylation, an addition to an oxo or a transfer of O.", "In 47 random cases with a rate, most of them small, a separate search from other random starts gave one over ten times higher in 1 (2%), by 300,000 times, and over ten times lower in 2.", "DFT refines only the potential's lowest saddle for a stage, unless that fails. "], "molecules": {"TaH3Br2": {"spin": "singlet", "reacting_bonds": ["Ta–Br 2.40 Å, order 1.21"], "charges_e": ["Ta +0.46"], "dipole_D": 1.37, "symmetry_number": 2}, "SiH4": {"spin": "singlet", "reacting_bonds": ["Si–H 1.48 Å, order 0.96"], "charges_e": ["Si +0.29"], "dipole_D": 0.0, "symmetry_number": 12}, "TaH4Br": {"spin": "singlet", "reacting_bonds": ["Ta–H 1.76 Å, order 0.97"], "charges_e": ["Ta +0.56"], "dipole_D": 1.39, "symmetry_number": 4}, "SiH3Br": {"spin": "singlet", "reacting_bonds": ["Si–Br 2.21 Å, order 1.13"], "charges_e": ["Si +0.31"], "dipole_D": 1.37, "symmetry_number": 3}}, "reaction_enthalpy_at_298_K_kJ_mol": {"ωB97M-V": 115.1, "PW6B95-D3(BJ)": 124.3, "PBE0-D3(BJ)": 123.2, "r²SCAN-D4": 127.8, "CCSD(T)": 134.2, "range": "19.1 kJ/mol, 15% of their mean size", "signs": "agree"}, "of_which_zero_point_kJ_mol": -4.5, "reaction_entropy_at_298_K_J_mol_K": 18.5, "ωB97M-V_reaction_free_energy_at_1_bar_kJ_mol": {"100 °C": 108.0, "200 °C": 105.6, "300 °C": 103.1, "400 °C": 100.4}, "paths": [{"whole_spin": "singlet", "tries": 192, "path": "The lowest found. A lower one may exist.", "stages": [{"saddle_between": "the reactants' complex and the products' complex, by descents in DFT", "imaginary_mode_cm-1": "241i", "enthalpy_over_the_free_reactants_at_298_K_kJ_mol": {"ωB97M-V": 69.0, "PW6B95-D3(BJ)": 53.9, "PBE0-D3(BJ)": 52.0, "r²SCAN-D4": 63.1, "CCSD(T)": 67.2, "range": "17.0 kJ/mol, 28% of their mean size", "signs": "agree"}, "of_which_zero_point_kJ_mol": 14.9, "entropy_at_298_K_J_mol_K": -164.9, "parting": ["Ta–Br 2.65 Å, order 0.56", "Si–H 1.63 Å, order 0.52"], "forming": ["Ta–H 1.87 Å, order 0.40", "Si–Br 2.53 Å, order 0.64"], "other_bonds_between_the_two": ["Ta–Si 2.66 Å, order 0.42", "Ta–H 2.08 Å, order 0.21"], "charge_on_the_first_reactants_atoms_e": -0.14, "structure_Å": "Ta 0.00 0.00 0.00; Br -0.14 1.30 2.31; Br -1.97 0.67 -1.23; H 1.30 1.15 -0.09; H 0.25 -1.69 -0.36; H 1.12 -0.27 -1.29; Si 1.04 -0.94 2.26; H 1.93 -0.34 3.27; H 0.94 -2.37 2.65; H 1.74 -0.67 0.92; H -0.34 -1.18 1.41"}], "lowest_complexes_found": [{"what": "the reactants' complex", "enthalpy_over_the_free_reactants_at_298_K_kJ_mol": {"ωB97M-V": -19.5, "PW6B95-D3(BJ)": -35.9, "PBE0-D3(BJ)": -37.5, "r²SCAN-D4": -28.6, "range": "18.0 kJ/mol, 59% of their mean size", "signs": "agree"}, "entropy_at_298_K_J_mol_K": -160.1, "parting": ["Ta–Br 2.49 Å, order 1.01", "Si–H 1.54 Å, order 0.67"], "forming": ["Ta–H 2.05 Å, order 0.24", "Si–Br 3.44 Å, order 0.04"], "other_bonds_between_the_two": ["Ta–Si 2.61 Å, order 0.54", "Ta–H 2.05 Å, order 0.24", "H–Si 2.06 Å, order 0.19"], "charge_on_the_first_reactants_atoms_e": -0.19}]}], "rates": {"°C": [100, 200, 300, 400], "log10_rate_constant_cm3_per_molecule_and_s": {"ωB97M-V": [-25.0, -22.6, -21.1, -20.1], "PW6B95-D3(BJ)": [-26.0, -22.2, -20.0, -19.0], "PBE0-D3(BJ)": [-25.8, -22.1, -19.9, -18.8], "r²SCAN-D4": [-26.5, -22.7, -20.7, -19.6], "CCSD(T)": [-27.4, -23.4, -21.1, -20.0], "range": [2.4, 1.3, 1.2, 1.3]}, "ωB97M-V_log10_chance_per_collision": [-15.6, -13.2, -11.8, -10.8], "ωB97M-V_limited_at_300_°C_by": "a saddle", "ωB97M-V_tunnelling_factor_at_the_highest_saddle": [1.0, 1.0, 1.0, 1.0]}, "run_times": ["search over shapes, conformers and spins, with the learned potential OrbMol-v2, 4 runs (5 to 6 atoms): 13 to 20 s each on 4 vCPUs (AMD EPYC, Intel Xeon).", "ωB97X-D3(BJ) relaxations and vibrations, and single points in four functionals, in PySCF, 3 runs (6 atoms): 131 to 179 s each on 8 vCPUs (AMD EPYC).", "search for forms with the ligands in other places, with the learned potential OrbMol-v2, 2 runs (6 atoms): 25 s each on 4 vCPUs (AMD EPYC).", "ωB97X-D3(BJ) relaxations and vibrations, and single points in four functionals, in PySCF, 3 runs (5 to 6 atoms): 24 to 162 s each on 4 vCPUs (AMD EPYC, Intel Xeon).", "search for a reaction's path, with the learned potential OrbMol-v2, 2 runs (11 atoms): 361 to 408 s each on 16 vCPUs (AMD EPYC).", "ωB97X-D3(BJ) saddle search and vibrations, and single points in four functionals, in PySCF (11 atoms): 1,188 s on 8 vCPUs (AMD EPYC).", "ωB97X-D3(BJ) relaxation of a complex, its vibrations, and single points in four functionals, in PySCF (11 atoms): 618 s on 8 vCPUs (Intel Xeon).", "CCSD(T) in a triple-zeta basis, and MP2 in that and a quadruple-zeta one, in PySCF (11 atoms): 1,750 s on 16 vCPUs (Intel Xeon).", "CCSD(T) in a triple-zeta basis, and MP2 in that and a quadruple-zeta one, in PySCF, 2 runs (6 atoms): 78 to 277 s each on 8 vCPUs (AMD EPYC).", "CCSD(T) in a triple-zeta basis, and MP2 in that and a quadruple-zeta one, in PySCF, 2 runs (5 atoms): 31 to 38 s each on 4 vCPUs (AMD EPYC)."]}